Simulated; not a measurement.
{"material": "I-42d SiO₂(101) on P4₁2₁2 TeO₂(101)", "family": "junctions of semiconductors and insulators", "design": {"substrate": "TeO2", "film": "SiO2 I-42d", "fit": 1}, "method": "One abrupt interface between two stoichiometric slabs in vacuum, at 0 K, with the film strained to the substrate. Indices are on the axes of each space group's standard setting. Each crystal was relaxed beforehand in r²SCAN+rVV10 in VASP. The learned potential PET-MAD ranked its faces and endings, and with D3 chose the arrangement, and but for magnetic metals and some other magnets set the film's thinning and inner displacements and each slab's far face, which DFT holds as they are. r²SCAN+rVV10 in our DFT code (PAW, 480 eV, dipole correction) relaxed up to 6 Å on each side of the interface, and the same atoms of each slab alone, for up to three pairs of endings. The values are those of the pair with the highest work of separation less the cost of its two cuts, which is the potential's less what the bare slabs gain in DFT. That pair's bare film is then compared, by its shape, with a table, made once beforehand, of the substrates that this library's calculations relaxed for the same cut of its face. Here the most like of them lies clearly above the lowest in a cell that tiles this one, of those with no more paired anions. So the film is also started from that lowest slab, strained to fit, and relaxed and run in the same way as the search's. It ends 1.21 J/m² lower, so the work of separation, the film's bare levels and the dipole are that film's. The field that carries the film's band edges to the interface in the joined cell is still fitted with the search's own film. Band edges are those of the unstrained bulk crystals in HSE06, plus any spin–orbit shift, lined up by the atoms' potentials in each slab's middle, and followed to the interface along any field there. The spin–orbit shifts of TeO₂ are from r²SCAN in VASP.", "check_against_measurements": {"summary": "The valence offsets were compared with published measurements on 103 pairs, whatever face was measured, and the conduction offsets on 40, many of them derived from measured gaps. They were 0.91 and 0.93 eV off (root mean square). Half of the valence offsets were within 0.38 eV, but 19 missed by over 1 eV, and the worst by 3.9 eV. Sorted afterwards, those with a face that is said to be made neutral by a partly filled plane, or with a warning of a field, did no better than predicting no change, and those with a gap of over 6 eV were about 1.2 eV off. The work and the dipole are unchecked. About a fifth of the library was added after this comparison: most of its magnets, ordered alloys and semimetals, every crystal of over 24 atoms, and those with Pr, Nd or a noble gas.", "properties": {"valence offset": {"bar": "missed, with a mean error in a change of 0.92 eV, against a bar of 0.35 and 1.76 for predicting no change", "least_change_taken_as_resolved": "0.95 eV"}, "conduction offset": {"bar": "missed, with a mean error in a change of 0.70 eV, against a bar of 0.35 and 1.42 for predicting no change", "least_change_taken_as_resolved": "0.95 eV"}}}, "known_limit": "Our DFT code often warns that a k-mesh, which is shifted off Γ, lacks the crystal's symmetry. For 107 bulk crystals with that warning, the HSE06 gaps were within 0.1 eV of VASP's. Its effect on the slabs is untested.", "warnings": ["Nothing tests how far the two crystals would react in time, or whether this interface could be grown. Other faces, endings or oxygen contents can give very different values."], "caution": "Some of these results are doubtful; see the notes after them.", "substrate": {"formula": "TeO2", "space_group": "P4_12_12", "lattice_lengths_A": [4.776, 4.776, 7.6], "face": "(101)", "cells_in_the_ending": 1, "outer_planes_before_relaxing": "TeO₂, TeO at 0.9 Å, O at 1.2 Å, TeO at 1.7 Å", "on_the_relaxed_bare_face": "each element's outermost atom lies at a depth of 0.0 Å for O and 0.1 Å for Te", "hse06_gap_eV": 4.12, "r2scan_rvv10_gap_without_spin_orbit_coupling_eV": 3.46, "spin_orbit_coupling_included": true, "bare_ionisation_energy_eV": 7.06, "bare_electron_affinity_eV": 2.94}, "film": {"formula": "SiO2", "space_group": "I-42d", "lattice_lengths_A": [4.886, 4.886, 7.298], "face": "(101)", "cells_in_the_ending": 2, "outer_planes_before_relaxing": "O, Si₂O₂ at 1.6 Å, O₂ at 2.0 Å, Si₂O₂ at 2.5 Å", "on_the_relaxed_bare_face": "each element's outermost atom lies at a depth of 0.0 Å for O and 1.2 Å for Si", "note": "The lattice lengths are the unstrained crystal's, and the bare levels the strained film's.", "hse06_gap_eV": 7.83, "r2scan_rvv10_gap_without_spin_orbit_coupling_eV": 6.53, "spin_orbit_coupling_included": false, "bare_ionisation_energy_eV": 10.04, "bare_electron_affinity_eV": 2.21}, "fit": "2 cells of SiO₂(101) on 1 of TeO₂(101), with [010] along [010], in 42.9 Å² and 120 atoms; the film is strained by +2.2% and −2.2% in the plane and −0.5% along its normal", "values": {"valence_offset_eV": -2.29, "conduction_offset_eV": 1.42, "work_of_separation_J_per_m2": 1.08, "shortest_distance_across_A": 1.64, "interface_dipole_eV": 0.69, "alignment": "straddling (type I), with the lower conduction edge in TeO₂ and the higher valence edge in TeO₂"}, "standard_errors": {}, "definitions": {"valence_offset_eV": "The film's valence edge less the substrate's.", "conduction_offset_eV": "The film's conduction edge less the substrate's.", "work_of_separation_J_per_m2": "The energy to part the interface into two relaxed slabs, with the film still strained.", "shortest_distance_across_A": "The shortest distance between an atom of the substrate and one of the film.", "interface_dipole_eV": "How far joining raises the film's levels against the substrate's, from where a common vacuum level puts them."}, "search": ["the learned potential PET-MAD, with D3's dispersion, relaxed 64 placings of 2 pairs of endings, and has a work of separation of 2.26 J/m² for this one, against its own bare slabs", "TeO₂ ends, before relaxing and in one cell of its face, in TeO₂, TeO at 0.9 Å, O at 1.2 Å, TeO at 1.7 Å", "SiO₂(101) is made neutral by a partly filled outer plane, and ends, before relaxing and in 2 cells of its face, in O, Si₂O₂ at 1.6 Å, O₂ at 2.0 Å, Si₂O₂ at 2.5 Å"], "other_endings": ["with SiO₂ ending in O, O at 0.4 Å, Si₂O at 0.9 Å, O₂ at 2.5 Å, the search's own cells rank 0.11 J/m² behind in the same DFT, and that pair was taken no further"], "bonding": "shortest distance across 1.64 Å (Si–O, the film's atom first); contacts within 1.17 times their covalent radii and 0.7 Å of both atoms' shortest: Si–O 2.3 per nm² at 1.64 Å, O–Te 2.3 per nm² at 2.04 Å", "structure": {"cell_A": [[4.776, 0.0, 0.0], [0.0, 8.976, 0.0], [0.0, 0.0, 53.76]], "symbols": "Te O O O Te O O Te O O O Te Te O O O Te O O Te O O O Te Te O O O Te O O Te O O O Te Te O O O Te O O Te O O O Te Te O O O Te O O Te O O O Te O Si Si O O O O O O Si Si O O Si Si O O O O O O Si Si O O Si Si O O O O O O Si Si O O Si Si O O O O O O Si Si O O Si Si O O O O O O Si Si O", "substrate_atoms": 60, "positions_from_the_learned_potential_A": [[4.73, 7.47, 7.18], [0.72, 5.41, 7.32], [3.87, 0.23, 7.08], [4.03, 2.97, 7.58], [2.68, 1.7, 7.91], [3.37, 6.71, 8.26], [1.03, 8.15, 8.67], [0.17, 4.39, 8.8], [1.56, 3.12, 9.06], [1.62, 5.57, 9.95], [3.11, 1.05, 9.64], [2.27, 7.32, 9.94], [4.69, 1.4, 11.09], [0.66, 7.74, 11.25], [4.13, 3.18, 11.3], [3.63, 5.8, 11.81], [2.5, 4.29, 12.11], [3.54, 0.51, 12.31], [1.16, 1.86, 12.73], [0.11, 7.05, 12.94], [1.23, 5.57, 13.22], [1.73, 8.14, 13.75], [3.04, 3.69, 13.81], [2.28, 0.96, 13.95], [4.67, 3.95, 15.14], [0.66, 1.22, 15.28], [4.12, 5.74, 15.34], [3.62, 8.32, 15.87], [2.5, 6.83, 16.15], [3.54, 3.05, 16.36], [1.16, 4.4, 16.78], [0.11, 0.62, 16.98], [1.23, 8.11, 17.27], [1.73, 1.71, 17.79], [3.04, 6.23, 17.86], [2.28, 3.5, 17.99], [4.67, 6.49, 19.19], [0.66, 3.76, 19.32], [4.12, 8.29, 19.39], [3.62, 1.88, 19.91], [2.5, 0.4, 20.2], [3.54, 5.59, 20.4], [1.16, 6.94, 20.82], [0.12, 3.18, 21.05], [1.2, 1.64, 21.33], [1.83, 4.14, 21.75], [3.06, 8.81, 21.92], [2.24, 5.98, 22.06], [4.74, 0.1, 23.18], [0.45, 5.97, 23.14], [4.19, 1.84, 23.62], [3.45, 4.39, 24.03], [2.43, 2.89, 24.49], [3.76, 8.04, 24.42], [1.37, 0.43, 24.79], [0.11, 5.62, 24.98], [1.02, 4.0, 25.38], [1.98, 6.51, 25.19], [3.11, 2.68, 26.31], [2.3, 8.23, 25.91], [3.14, 7.68, 46.68], [4.57, 3.56, 44.63], [2.52, 8.02, 45.32], [3.46, 4.54, 45.17], [1.28, 0.14, 45.21], [1.84, 6.67, 44.53], [4.33, 2.03, 44.66], [1.15, 4.13, 44.14], [3.6, 8.55, 44.16], [2.36, 5.25, 44.15], [0.12, 0.49, 44.19], [3.1, 5.09, 42.71], [0.71, 0.69, 42.69], [0.17, 0.73, 41.17], [2.56, 5.22, 41.17], [3.73, 1.78, 41.14], [1.34, 6.27, 41.14], [2.07, 3.76, 40.67], [4.46, 8.25, 40.67], [1.34, 1.25, 40.19], [3.73, 5.74, 40.19], [2.56, 2.31, 40.16], [0.17, 6.79, 40.16], [3.12, 2.37, 38.65], [0.73, 6.86, 38.65], [0.17, 6.93, 37.13], [2.56, 2.44, 37.13], [3.73, 7.98, 37.1], [1.34, 3.49, 37.1], [2.07, 0.98, 36.63], [4.46, 5.47, 36.63], [1.34, 7.45, 36.15], [3.73, 2.96, 36.15], [2.56, 8.5, 36.12], [0.17, 4.02, 36.12], [3.12, 8.57, 34.61], [0.73, 4.08, 34.61], [0.17, 4.15, 33.09], [2.56, 8.64, 33.09], [3.73, 5.2, 33.06], [1.34, 0.71, 33.06], [2.07, 7.18, 32.59], [4.46, 2.69, 32.59], [1.33, 4.67, 32.11], [3.73, 0.19, 32.1], [2.56, 5.71, 32.08], [0.18, 1.25, 32.1], [3.07, 5.67, 30.54], [0.78, 1.47, 30.61], [0.2, 1.37, 29.11], [2.43, 5.71, 29.06], [3.79, 2.42, 28.84], [1.08, 6.6, 29.17], [2.11, 4.29, 28.34], [4.38, 8.84, 28.99], [1.39, 1.71, 28.05], [3.48, 6.51, 28.1], [2.57, 2.81, 27.86], [0.02, 7.45, 28.3], [0.54, 7.83, 26.84]], "relaxed_positions_A": [[4.73, 7.47, 7.18], [0.72, 5.41, 7.32], [3.87, 0.23, 7.08], [4.03, 2.97, 7.58], [2.68, 1.7, 7.91], [3.37, 6.71, 8.26], [1.03, 8.15, 8.67], [0.17, 4.39, 8.8], [1.56, 3.12, 9.06], [1.62, 5.57, 9.95], [3.11, 1.05, 9.64], [2.27, 7.32, 9.94], [4.69, 1.4, 11.09], [0.66, 7.74, 11.25], [4.13, 3.18, 11.3], [3.63, 5.8, 11.81], [2.5, 4.29, 12.11], [3.54, 0.51, 12.31], [1.16, 1.86, 12.73], [0.11, 7.05, 12.94], [1.23, 5.57, 13.22], [1.73, 8.14, 13.75], [3.04, 3.69, 13.81], [2.28, 0.96, 13.95], [4.67, 3.95, 15.14], [0.66, 1.22, 15.28], [4.12, 5.74, 15.34], [3.62, 8.32, 15.87], [2.5, 6.83, 16.15], [3.54, 3.05, 16.36], [1.16, 4.4, 16.78], [0.11, 0.62, 16.98], [1.23, 8.11, 17.27], [1.73, 1.71, 17.79], [3.04, 6.23, 17.86], [2.28, 3.5, 17.99], [4.67, 6.49, 19.19], [0.66, 3.76, 19.32], [4.12, 8.29, 19.39], [3.62, 1.88, 19.91], [2.5, 0.4, 20.2], [3.54, 5.59, 20.4], [1.16, 6.94, 20.82], [0.12, 3.18, 21.04], [1.19, 1.64, 21.33], [1.82, 4.14, 21.75], [3.07, 8.83, 21.93], [2.24, 5.97, 22.04], [4.73, 0.1, 23.17], [0.47, 5.98, 23.15], [4.18, 1.82, 23.65], [3.47, 4.37, 24.04], [2.44, 2.88, 24.46], [3.76, 8.04, 24.42], [1.38, 0.43, 24.79], [0.12, 5.6, 24.97], [1.05, 4.0, 25.38], [1.98, 6.49, 25.22], [3.1, 2.64, 26.3], [2.31, 8.22, 25.89], [3.12, 7.66, 46.67], [4.54, 3.54, 44.62], [2.5, 8.0, 45.31], [3.44, 4.52, 45.16], [1.26, 0.12, 45.2], [1.82, 6.65, 44.52], [4.31, 2.01, 44.65], [1.13, 4.11, 44.13], [3.57, 8.53, 44.15], [2.34, 5.23, 44.14], [0.1, 0.47, 44.18], [3.08, 5.07, 42.7], [0.68, 0.67, 42.69], [0.15, 0.71, 41.16], [2.54, 5.2, 41.16], [3.71, 1.76, 41.13], [1.32, 6.25, 41.13], [2.04, 3.74, 40.66], [4.43, 8.23, 40.66], [1.32, 1.23, 40.18], [3.71, 5.72, 40.18], [2.54, 2.29, 40.15], [0.15, 6.77, 40.15], [3.1, 2.35, 38.64], [0.71, 6.84, 38.64], [0.15, 6.91, 37.12], [2.54, 2.42, 37.12], [3.71, 7.96, 37.09], [1.32, 3.47, 37.09], [2.04, 0.96, 36.62], [4.43, 5.45, 36.62], [1.32, 7.43, 36.14], [3.71, 2.94, 36.14], [2.54, 8.48, 36.11], [0.15, 4.0, 36.11], [3.1, 8.55, 34.6], [0.71, 4.06, 34.6], [0.15, 4.13, 33.08], [2.54, 8.62, 33.08], [3.71, 5.18, 33.05], [1.32, 0.69, 33.05], [2.04, 7.16, 32.58], [4.43, 2.67, 32.58], [1.31, 4.65, 32.11], [3.71, 0.17, 32.1], [2.54, 5.69, 32.06], [0.16, 1.23, 32.08], [3.06, 5.64, 30.53], [0.76, 1.46, 30.6], [0.19, 1.35, 29.1], [2.43, 5.7, 29.04], [3.78, 2.41, 28.83], [1.08, 6.58, 29.16], [2.11, 4.28, 28.33], [4.38, 8.82, 29.0], [1.38, 1.69, 28.05], [3.48, 6.5, 28.1], [2.57, 2.79, 27.84], [0.02, 7.44, 28.29], [0.56, 7.84, 26.84]], "largest_force_eV_per_A": 0.024}, "notes_on_the_results": {"warnings": ["Alone, the slab of SiO₂ has states deep in its gap, as a face that isn't fully reconstructed does. Its bare levels, the dipole and the work may therefore be far from a real surface's, and so may the line-up where the crystals hardly bond.", "Alone, the slab of SiO₂ has rearranged, moving an atom of Si by 2.1 Å. Its bare levels are that slab's, and the work is measured against it.", "The joined cell is the search's own, and wasn't started again from the lower bare film, so it may not be the lowest. A lower one would have a higher work, and could have another line-up and dipole.", "The comparison with measurements had each search's own bare slabs and joined cell, so it doesn't test a work that is found this way."]}, "run_times": ["structure search with the learned potential PET-MAD and D3 (120 atoms): 621 s on 16 vCPUs (AMD EPYC).", "r²SCAN+rVV10 potentials and edges of a bulk crystal in our DFT code, 2 runs (6 to 12 atoms): 5 to 6 s each on 16 vCPUs (AMD EPYC).", "HSE06 band edges of a bulk crystal in our DFT code, 2 runs (6 to 12 atoms): 8 to 10 s each on 16 vCPUs (AMD EPYC).", "r²SCAN+rVV10 relaxation of a slab in our DFT code, 6 runs (60 to 120 atoms): 51 to 392 s each on 16 vCPUs (AMD EPYC, Intel Xeon).", "r²SCAN+rVV10 single point of a slab in our DFT code, 5 runs (60 to 120 atoms): 30 to 164 s each on 16 vCPUs (AMD EPYC).", "r²SCAN+rVV10 relaxation of the film that starts from the table's slab in our DFT code (60 atoms): 81 s on 16 vCPUs (Intel Xeon).", "r²SCAN+rVV10 single point of the film that starts from the table's slab in our DFT code (60 atoms): 116 s on 16 vCPUs (Intel Xeon).", "HSE06 band edges of TeO₂, at listed points and over the zone, in our DFT code (12 atoms): 17 s on 16 vCPUs (AMD EPYC).", "HSE06 band edges of SiO₂, at listed points and over the zone, in our DFT code (6 atoms): 9 s on 16 vCPUs (AMD EPYC)."]}